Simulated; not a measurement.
{"series": "Wet etching by water, helped by HF, with 3 further water molecules: SiF₃ bound to another Si through O", "what_changes": "the group that leaves", "about": "These values are gathered from the members' own records, and the series may have further members that aren't given here. A pair of members is compared in the methods that have both. The methods disagree on it if two put it in opposite orders, each by more than any stated margin, and it's otherwise too close to tell if one is within that margin. Signs are counted likewise. A percentage is null where the mean size is within the margin. Agreement between methods doesn't show that they're right.", "quantities": [{"quantity": "the free-energy barrier at 25 °C, in kJ/mol, as the largest rise from the separate reactants, their complex or an intermediate", "methods_and_checks": ["Each cluster is a free molecule, whose name gives the bond that breaks after a dash, or as atoms 1 and 2 of its SMILES, and one step's rate isn't a film's etch rate. The functionals' values are def2-TZVPD single points by PySCF 2.15.1, in SMD water unless another continuum is named, on B3LYP-D4's structures, which a learned potential proposed, and with B3LYP-D4's vibrations. Any CCSD(T) is Psi4 1.11's DLPNO, with MP2's correction to the basis limit and ωB97M-V's solvation. The separate reactants are the cluster alone, and the etchant with its waters, each at 1 mol/L but for water, which is pure. Every method's barrier is along the path whose top is the lowest found by ωB97M-V, though it may start from a minimum beside that path, and every method's highest free energy is on that same path, which needn't be the lowest by the other methods. These calculations missed their check against measurements. ωB97M-V's barriers are 13 kJ/mol (17%) off on average for molecules in water, and order 49 of 53 clearly different pairs rightly, but its differences are about as far off as the measured ones are large. Against films' etch rates it's 27 kJ/mol (30%) off for Si, Ge and their compounds, and 44 (54%) too low for metals' oxides. It orders only 24 of 35 clear pairs of films rightly, and wrongly makes nitride faster than silica in dilute HF, and Ge slower than Si in H₂O₂.", "Water's own path also runs in such a bath, so a barrier above water's doesn't mean that this etchant slows the step."], "members": [{"member": "SiF₃–OSiH₃", "note": "Associative. Its record lists a doubt.", "ωB97M-V": 43.6, "PBE0-D3(BJ)": 45.7, "r²SCAN-D4": 35.7, "LC-ωPBE-D3(BJ)": 47.6, "CCSD(T)": 56.1, "ωB97M-V in C-PCM": 54.0}, {"member": "SiF₃–OSi(OH)₃", "note": "Associative. Its record lists a doubt.", "ωB97M-V": 36.6, "PBE0-D3(BJ)": 38.8, "r²SCAN-D4": 29.2, "LC-ωPBE-D3(BJ)": 39.8, "ωB97M-V in C-PCM": 54.8}], "agreement": {"margin": 4.0, "all methods": {"on_each_member's_sign": {"agree": 2, "disagree": 0}, "on_each_pair's_order": {"agree": 0, "disagree": 0, "too_close_to_tell": 1}}, "PBE0-D3(BJ) against ωB97M-V": {"on_each_member's_sign": {"agree": 2, "disagree": 0}, "on_each_pair's_order": {"agree": 1, "disagree": 0}, "mean_difference": 2.15, "mean_absolute_difference_as_percent_of_the_mean_size": 5.4, "mean_absolute_difference_in_changes_between_members_as_percent_of_their_mean_size": 1.4}, "r²SCAN-D4 against ωB97M-V": {"on_each_member's_sign": {"agree": 2, "disagree": 0}, "on_each_pair's_order": {"agree": 1, "disagree": 0}, "mean_difference": -7.65, "mean_absolute_difference_as_percent_of_the_mean_size": 19.1, "mean_absolute_difference_in_changes_between_members_as_percent_of_their_mean_size": 7.1}, "LC-ωPBE-D3(BJ) against ωB97M-V": {"on_each_member's_sign": {"agree": 2, "disagree": 0}, "on_each_pair's_order": {"agree": 1, "disagree": 0}, "mean_difference": 3.6, "mean_absolute_difference_as_percent_of_the_mean_size": 9.0, "mean_absolute_difference_in_changes_between_members_as_percent_of_their_mean_size": 11.4}, "ωB97M-V in C-PCM against ωB97M-V": {"on_each_member's_sign": {"agree": 2, "disagree": 0}, "on_each_pair's_order": {"agree": 0, "disagree": 0, "too_close_to_tell": 1}, "mean_difference": 14.3, "mean_absolute_difference_as_percent_of_the_mean_size": 35.7, "mean_absolute_difference_in_changes_between_members_as_percent_of_their_mean_size": 111.4}}}, {"quantity": "the path's highest free energy above the separate reactants at 25 °C, in kJ/mol", "methods_and_checks": ["Each cluster is a free molecule, whose name gives the bond that breaks after a dash, or as atoms 1 and 2 of its SMILES, and one step's rate isn't a film's etch rate. The functionals' values are def2-TZVPD single points by PySCF 2.15.1, in SMD water unless another continuum is named, on B3LYP-D4's structures, which a learned potential proposed, and with B3LYP-D4's vibrations. Any CCSD(T) is Psi4 1.11's DLPNO, with MP2's correction to the basis limit and ωB97M-V's solvation. The separate reactants are the cluster alone, and the etchant with its waters, each at 1 mol/L but for water, which is pure. Every method's barrier is along the path whose top is the lowest found by ωB97M-V, though it may start from a minimum beside that path, and every method's highest free energy is on that same path, which needn't be the lowest by the other methods. These calculations missed their check against measurements. ωB97M-V's barriers are 13 kJ/mol (17%) off on average for molecules in water, and order 49 of 53 clearly different pairs rightly, but its differences are about as far off as the measured ones are large. Against films' etch rates it's 27 kJ/mol (30%) off for Si, Ge and their compounds, and 44 (54%) too low for metals' oxides. It orders only 24 of 35 clear pairs of films rightly, and wrongly makes nitride faster than silica in dilute HF, and Ge slower than Si in H₂O₂.", "Water's own path also runs in such a bath, so a barrier above water's doesn't mean that this etchant slows the step."], "members": [{"member": "SiF₃–OSiH₃", "ωB97M-V": 43.6, "PBE0-D3(BJ)": 45.7, "r²SCAN-D4": 35.7, "LC-ωPBE-D3(BJ)": 47.6, "CCSD(T)": 56.1, "ωB97M-V in C-PCM": 54.0}, {"member": "SiF₃–OSi(OH)₃", "ωB97M-V": 36.6, "PBE0-D3(BJ)": 38.8, "r²SCAN-D4": 29.2, "LC-ωPBE-D3(BJ)": 39.8, "ωB97M-V in C-PCM": 54.8}], "agreement": {"margin": 4.0, "all methods": {"on_each_member's_sign": {"agree": 2, "disagree": 0}, "on_each_pair's_order": {"agree": 0, "disagree": 0, "too_close_to_tell": 1}}, "PBE0-D3(BJ) against ωB97M-V": {"on_each_member's_sign": {"agree": 2, "disagree": 0}, "on_each_pair's_order": {"agree": 1, "disagree": 0}, "mean_difference": 2.15, "mean_absolute_difference_as_percent_of_the_mean_size": 5.4, "mean_absolute_difference_in_changes_between_members_as_percent_of_their_mean_size": 1.4}, "r²SCAN-D4 against ωB97M-V": {"on_each_member's_sign": {"agree": 2, "disagree": 0}, "on_each_pair's_order": {"agree": 1, "disagree": 0}, "mean_difference": -7.65, "mean_absolute_difference_as_percent_of_the_mean_size": 19.1, "mean_absolute_difference_in_changes_between_members_as_percent_of_their_mean_size": 7.1}, "LC-ωPBE-D3(BJ) against ωB97M-V": {"on_each_member's_sign": {"agree": 2, "disagree": 0}, "on_each_pair's_order": {"agree": 1, "disagree": 0}, "mean_difference": 3.6, "mean_absolute_difference_as_percent_of_the_mean_size": 9.0, "mean_absolute_difference_in_changes_between_members_as_percent_of_their_mean_size": 11.4}, "ωB97M-V in C-PCM against ωB97M-V": {"on_each_member's_sign": {"agree": 2, "disagree": 0}, "on_each_pair's_order": {"agree": 0, "disagree": 0, "too_close_to_tell": 1}, "mean_difference": 14.3, "mean_absolute_difference_as_percent_of_the_mean_size": 35.7, "mean_absolute_difference_in_changes_between_members_as_percent_of_their_mean_size": 111.4}}}]}